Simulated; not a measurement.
{"property": "nucleation of a metal on a surface: a small cluster, flat against heaped", "metal": "Mn", "atoms": 3, "substrate": "bare GaN(10-10)", "series": ["Mn clusters on bare GaN(10-10), by the number of atoms", "Clusters of 3 atoms on bare GaN(10-10), by the metal", "Clusters of 3 Mn atoms, by the substrate"], "slab": "The slab was cut from the bulk crystal, with 4 bilayers and a bare, relaxed back. The lowest 2 are held. Its cell has 96 atoms.", "method": "Plane-wave PAW DFT, with a dipole correction, a 2×2 k-mesh and 0.03 eV of Gaussian smearing, from which the energies are extrapolated to none. r²SCAN+rVV10 (cutoff 510 eV) chose the structures. PBEsol (510 eV) and rev-vdW-DF2 (510 eV) relaxed those again wherever they give a value, with no wider search. All are on r²SCAN+rVV10's lattice. In the DFT code each final energy had a search for lower electronic states with collinear spins, which doesn't try every magnetic order. There is no spin–orbit, zero-point or thermal term, and no vibrations were calculated. The free atom is in each method's lowest state, which needn't be the real atom's.", "search": "The learned potentials PET-MAD-S v1.6.0 and PET-OMat-S v1.0.0 (with D3) and a third one relaxed 370 random, grown and altered starts, and any that split or came within 4.3 Å of its periodic image was dropped. r²SCAN+rVV10 at 450 eV on a 1×1 k-mesh shifted off Γ began to relax 20 of their low structures, and went on with 10, of which 1 had the full settings. A potential also chose some of the relaxations' steps, but every structure here ends on DFT's own forces (at most 0.06 eV/Å, or 0.08 in the other relaxed methods).", "definitions": "A cluster is heaped if an atom sits on top of others, or stands over 1.2 Å above one and clearly further from the slab, so an upright one counts. Any other is called flat, and can be tilted, puckered or even three-dimensional. Either may be a saddle. One under which a bond of the slab has parted counts apart, as reacted. Reactions, alloying and defects weren't searched for. But for their difference, the energies are of the lower of flat and heaped, and a positive binding is a gain.", "known_errors": "This method missed our own marks against measurements. In r²SCAN+rVV10, dimers' binding on metals had a median error of 47% (0.09 eV; always guessing the measured median gives 34%), too strong in 6 of 14, with the right sign in 10 of 11 changes over 0.1 eV. Lone atoms' binding, nearly all on metals, had a median error of 26% (0.53 eV; always guessing the measured median gives 15%), too strong in 21 of 26, with the right sign in 48 of 62 changes over 0.1 eV. Whether the flat cluster of six is the lower gave the observed wetting in 50 of 59 pairs, and wrongly said 'wets' in 9 and 'does not wet' in 0, while guessing that metals alone are wetted gets 50. No nitride, silica or passivated face was among these. A search of twice the effort from another seed, on 25 random pairs of this sort, ended over 0.1 eV lower for 8 of 129 structures and as much higher for 1 (by at most 1.2 eV, or 11% of that one's binding against free atoms). It found 6 forms that the first hadn't, and missed 3. With a denser mesh (and a metal one layer thicker) or a wider sheet, the binding per atom of 12 clusters of four against free atoms moved by at most 0.09 eV (2%). Heaped less flat moved by at most 0.11 eV (10% of its mean size), but for one case whose new search missed the lowest heap, by 2.0 eV.", "doubts": ["Some of these results are doubtful; see the notes after them."], "energies_eV": {"binding per atom, against lone adatoms": {"r²SCAN+rVV10": 0.09, "PBEsol": 0.26, "rev-vdW-DF2": 0.18}, "binding of the last atom, against a lone adatom": {"r²SCAN+rVV10": 0.12, "PBEsol": 0.21, "rev-vdW-DF2": 0.15}, "binding per atom, against free atoms": {"r²SCAN+rVV10": 2.6, "PBEsol": 2.78, "rev-vdW-DF2": 2.51}}, "agreement_on_the_sign": {"binding per atom, against lone adatoms": "all 3 methods agree"}, "forms_not_found": {"heaped": "Of the heaped structures that r²SCAN+rVV10 followed, 7 became flat."}, "structures_in_r²SCAN+rVV10": {"surface_cell_ang": [[10.85, 0.0], [-4.94, 9.09]], "flat": {"shape": "a line", "raised_atoms": 0, "distances_between_neighbours_ang": [2.89, 2.89], "each_atom's_nearest_in_the_slab_ang": ["N 2.02", "N 2.07", "N 2.02"], "heights_over_the_clean_slab's_highest_atom_but_H_ang": [1.67, 1.7, 1.67], "largest_move_of_a_slab_atom_but_H_ang": 0.37, "bader_charge_e": 1.43, "atoms'_Hirshfeld_moments_muB": [4.7, -4.4, 4.7], "moment_of_the_cell_muB": 5.0, "highest_filled_and_lowest_empty_level_on_the_mesh_from_the_vacuum_eV": [-4.29, -3.53], "binding_within_the_cluster_lifted_off_and_frozen_eV": 1.18, "binding_of_that_frozen_cluster_to_the_slab_eV": 6.62, "distance_to_its_periodic_image_ang": 6.4, "atoms_from_its_middle_ang": ["Mn -2.53 -1.40 -0.01", "Mn -0.02 0.04 0.02", "Mn 2.55 1.36 -0.01"], "nearest_slab_atoms_ang": ["N -2.21 -2.57 -1.63", "N 3.35 0.45 -1.63", "N 0.57 -1.05 -1.63", "Ga -0.99 1.82 -1.59", "Ga 1.78 3.33 -1.58", "Ga -3.77 0.32 -1.58", "Ga -1.15 -1.22 -2.60", "Ga 1.64 0.29 -2.60", "N -2.07 0.45 -2.60", "N 0.74 1.98 -2.60", "Ga 4.52 1.79 -2.52", "Ga -3.97 -2.82 -2.52"]}}, "lone_adatom": {"binding_against_the_free_atom_eV": {"r²SCAN+rVV10": 2.51, "PBEsol": 2.52, "rev-vdW-DF2": 2.33}, "in_r²SCAN+rVV10": {"each_atom's_nearest_in_the_slab_ang": ["N 2.02"], "heights_over_the_clean_slab's_highest_atom_but_H_ang": [1.67], "largest_move_of_a_slab_atom_but_H_ang": 0.43, "bader_charge_e": 0.63, "atoms'_Hirshfeld_moments_muB": [5.0], "moment_of_the_cell_muB": 5.0, "highest_filled_and_lowest_empty_level_on_the_mesh_from_the_vacuum_eV": [-4.69, -3.42]}}, "free_atom's_unpaired_electrons": {"r²SCAN+rVV10": 5.0, "PBEsol": 5.0, "rev-vdW-DF2": 5.0, "HSE06+D3(BJ)": 5.0}, "clean_slab_in_r²SCAN+rVV10": {"band_edges_from_the_vacuum_on_a_2x2_mesh_through_Gamma_eV": [-5.87, -3.91]}, "other_runs": "Those of the lone adatom, the clean slab and the other references are in this pair's record of two atoms, and each smaller cluster's in its own.", "notes_on_the_results": {"doubts": ["The lone adatom is only metastable. A separate search found one that stretches or opens a bond of the surface, and is more strongly bound by 0.60 eV in r²SCAN+rVV10 (19% of its binding)."]}, "run_times": ["relaxations with a learned potential, and not DFT, 3 runs (99 atoms): 1 to 12 s each on one shared H100.", "search for a cluster's structures on the learned potential PET-MAD-S v1.6.0 (99 atoms): 298 s on 8 vCPUs (Intel Xeon).", "search for a cluster's structures on the learned potential PET-OMat-S v1.0.0 (99 atoms): 316 s on 8 vCPUs (Intel Xeon).", "r²SCAN+rVV10 points of a first look at a cluster, in the DFT code, 6 runs (99 atoms): 211 to 331 s each on 8 vCPUs (AMD EPYC 9755).", "r²SCAN+rVV10 points of a first look at a cluster (first steps chosen on PET-MAD-S v1.6.0, corrected to them), in the DFT code, 7 runs (99 atoms): 317 to 726 s each on 8 vCPUs (AMD EPYC 9755, Intel Xeon).", "r²SCAN+rVV10 points of a first look at a cluster (first steps chosen on PET-OMat-S v1.0.0, corrected to them), in the DFT code, 7 runs (99 atoms): 221 to 489 s each on 8 vCPUs (AMD EPYC 9755, Intel Xeon).", "r²SCAN+rVV10 points that relax a cluster, in the DFT code, 3 runs (99 atoms): 104 to 205 s each on 8 vCPUs (AMD EPYC, AMD EPYC 9755, Intel Xeon).", "r²SCAN+rVV10 points that relax a cluster (first steps chosen on PET-OMat-S v1.0.0, corrected to them), in the DFT code, 4 runs (99 atoms): 65 to 1,277 s each on 8 vCPUs (AMD EPYC 9755).", "r²SCAN+rVV10 points that relax a cluster (first steps chosen on PET-MAD-S v1.6.0, corrected to them), in the DFT code, 3 runs (99 atoms): 555 to 1,140 s each on 8 vCPUs (AMD EPYC, AMD EPYC 9755, Intel Xeon).", "r²SCAN+rVV10 points that relax a cluster, with the search for lower states, in the DFT code (99 atoms): 441 s on 16 vCPUs (Intel Xeon).", "PBEsol points that relax a cluster, with the search for lower states, in the DFT code (99 atoms): 337 s on 16 vCPUs (Intel Xeon).", "rev-vdW-DF2 points that relax a cluster, with the search for lower states, in the DFT code (99 atoms): 473 s on 16 vCPUs (Intel Xeon 6975P-C).", "r²SCAN+rVV10 single points of a cluster lifted off its slab, with the search for lower states, in the DFT code (3 atoms): 548 s on 8 vCPUs (Intel Xeon)."]}